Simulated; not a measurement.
{"series": "The ideal strength of zinc-blende crystals in shear on (1 1 1) along [-1 -1 2]", "what_changes": "the crystal", "about": "These values are gathered from the members' own records, and the series may have further members that aren't given here. A pair of members is compared in the methods that have both. The methods disagree on it if two put it in opposite orders, each by more than any stated margin, and it's otherwise too close to tell if one is within that margin. Signs are counted likewise. A percentage is null where the mean size is within the margin. Agreement between methods doesn't show that they're right.", "quantities": [{"quantity": "the peak stress, in GPa", "methods_and_checks": ["The ideal strength is the first peak of the true stress against the engineering strain, along a path that keeps the cell's periodicity and the symmetry that the load leaves. It is an upper bound for a crystal with no defects, and real ones usually fail far below it. Each functional followed its own path in VASP 6.6.1 (a patched build), but any value of HSE06's is an estimate from a single point. On the cases calculated so far, the main method missed its check against published measurements, most of them taken from abstracts or at second hand: a crystal's lowest limit in shear differed from the stress at an indenter's first pop-in by 38% (1.9 GPa) at the median of 22 crystals, and was the higher in 12, and the order was right in 83% of the pairs whose measurements differ by over 30%."], "members": [{"member": "zinc-blende BeSe", "r2SCAN": 14.3, "PBEsol": 14.3, "RPBE": 12.7, "HSE06": 14.6}, {"member": "zinc-blende BeTe", "r2SCAN": 10.8, "PBEsol": 11.0, "RPBE": 9.69, "HSE06": 11.1}, {"member": "zinc-blende BN", "r2SCAN": 90.2, "PBEsol": 91.8, "RPBE": 83.8, "HSE06": 102.0}, {"member": "zinc-blende BP", "note": "HSE06's estimate is rough, since on its coarser k-mesh the same estimate of r²SCAN's own stress is 6% off.", "r2SCAN": 40.5, "PBEsol": 36.6, "RPBE": 36.1, "HSE06": 44.0}, {"member": "zinc-blende BAs", "note": "HSE06's estimate is rough, since on its coarser k-mesh the same estimate of r²SCAN's own stress is 6% off.", "r2SCAN": 30.1, "PBEsol": 27.7, "RPBE": 26.2, "HSE06": 33.4}, {"member": "zinc-blende AlN", "note": "In r²SCAN the path becomes unstable at about 18.6% strain and 23.7 GPa, which is 63% of its highest stress, by a long elastic wave that runs along about (-0.5, 0, 0.9) in x, y and z and moves the atoms along (0, -1, 0). Beyond that the crystal would leave this path. It may fail there, or turn into a less symmetric form that carries more, which wasn't followed.", "r2SCAN": 37.4, "PBEsol": 32.6, "RPBE": 32.7, "HSE06": 36.6}, {"member": "zinc-blende AlP", "note": "In r²SCAN the path becomes unstable at about 27.8% strain and 14.3 GPa, which is 92% of its highest stress, by a long elastic wave that runs along about (-0.4, 0, 0.9) in x, y and z and moves the atoms along (0, 1, 0). Beyond that the crystal would leave this path. It may fail there, or turn into a less symmetric form that carries more, which wasn't followed.", "r2SCAN": 15.5, "PBEsol": 12.2, "RPBE": 13.1, "HSE06": 16.3}, {"member": "zinc-blende AlAs", "note": "In r²SCAN the path becomes unstable at about 28.5% strain and 12.1 GPa, which is 97% of its highest stress, by a long elastic wave that runs along about (-0.4, 0, 0.9) in x, y and z and moves the atoms along (0, -1, 0). Beyond that the crystal would leave this path. It may fail there, or turn into a less symmetric form that carries more, which wasn't followed.", "r2SCAN": 12.5, "PBEsol": 9.83, "RPBE": 10.1, "HSE06": 12.2}, {"member": "zinc-blende AlSb", "r2SCAN": 7.99, "PBEsol": 6.29, "RPBE": 6.47, "HSE06": 8.06}, {"member": "zinc-blende SiC", "r2SCAN": 54.5, "PBEsol": 48.1, "RPBE": 47.1, "HSE06": 57.8}, {"member": "zinc-blende CuI", "r2SCAN": 4.15, "PBEsol": 4.66, "RPBE": 2.64, "HSE06": 3.68}, {"member": "zinc-blende ZnS", "note": "In r²SCAN the path becomes unstable at about 28.1% strain and 9.4 GPa, which is 89% of its highest stress, by a long elastic wave that runs along about (-0.4, 0, 0.9) in x, y and z and moves the atoms along (0, 1, 0). Beyond that the crystal would leave this path. It may fail there, or turn into a less symmetric form that carries more, which wasn't followed.", "r2SCAN": 10.5, "PBEsol": 10.3, "RPBE": 8.22, "HSE06": 10.2}, {"member": "zinc-blende ZnSe", "note": "In r²SCAN the path becomes unstable at about 28.8% strain and 7.86 GPa, which is 93% of its highest stress, by a long elastic wave that runs along about (-0.4, 0, 0.9) in x, y and z and moves the atoms along (0, 1, 0). Beyond that the crystal would leave this path. It may fail there, or turn into a less symmetric form that carries more, which wasn't followed.", "r2SCAN": 8.44, "PBEsol": 8.21, "RPBE": 6.43, "HSE06": 8.21}, {"member": "zinc-blende ZnTe", "r2SCAN": 6.63, "PBEsol": 6.39, "RPBE": 4.98, "HSE06": 6.45}, {"member": "zinc-blende GaN", "note": "In r²SCAN the path becomes unstable at about 24.8% strain and 26.2 GPa, which is 80% of its highest stress, by a long elastic wave that runs along about (-0.4, 0, 0.9) in x, y and z and moves the atoms along (0, -1, 0). Beyond that the crystal would leave this path. It may fail there, or turn into a less symmetric form that carries more, which wasn't followed.", "r2SCAN": 32.7, "PBEsol": 30.6, "RPBE": 27.0, "HSE06": 33.4}, {"member": "zinc-blende GaP", "r2SCAN": 14.1, "PBEsol": 12.0, "RPBE": 11.5, "HSE06": 14.2}, {"member": "zinc-blende GaAs", "r2SCAN": 10.6, "PBEsol": 8.85, "RPBE": 8.13, "HSE06": 10.6}, {"member": "zinc-blende GaSb", "r2SCAN": 6.82, "PBEsol": 5.59, "RPBE": 5.18, "HSE06": 7.65}, {"member": "zinc-blende CdS", "note": "In r²SCAN the path becomes unstable at about 21.7% strain and 3.57 GPa, which is 64% of its highest stress, by a long elastic wave that runs along about (-0.5, 0, 0.9) in x, y and z and moves the atoms along (0, -1, 0). Beyond that the crystal would leave this path. It may fail there, or turn into a less symmetric form that carries more, which wasn't followed.", "r2SCAN": 5.55, "PBEsol": 5.55, "RPBE": 5.2, "HSE06": 6.14}, {"member": "zinc-blende CdSe", "note": "In r²SCAN the path becomes unstable at about 23.1% strain and 3.37 GPa, which is 68% of its highest stress, by a long elastic wave that runs along about (-0.5, 0, 0.9) in x, y and z and moves the atoms along (0, -1, 0). Beyond that the crystal would leave this path. It may fail there, or turn into a less symmetric form that carries more, which wasn't followed.", "r2SCAN": 4.94, "PBEsol": 4.81, "RPBE": 4.24, "HSE06": 5.3}, {"member": "zinc-blende CdTe", "note": "In r²SCAN the path becomes unstable at about 26.2% strain and 3.51 GPa, which is 79% of its highest stress, by a long elastic wave that runs along about (-0.4, 0, 0.9) in x, y and z and moves the atoms along (0, -1, 0). Beyond that the crystal would leave this path. It may fail there, or turn into a less symmetric form that carries more, which wasn't followed.", "r2SCAN": 4.45, "PBEsol": 4.25, "RPBE": 3.44, "HSE06": 4.53}, {"member": "zinc-blende InP", "note": "In r²SCAN the path becomes unstable at about 28.8% strain and 8.66 GPa, which is 95% of its highest stress, by a long elastic wave that runs along about (-0.4, 0, 0.9) in x, y and z and moves the atoms along (0, 1, 0). Beyond that the crystal would leave this path. It may fail there, or turn into a less symmetric form that carries more, which wasn't followed.", "r2SCAN": 9.07, "PBEsol": 7.88, "RPBE": 7.49, "HSE06": 9.38}, {"member": "zinc-blende InAs", "r2SCAN": 6.96, "PBEsol": 5.87, "RPBE": 5.47, "HSE06": 7.17}, {"member": "zinc-blende InSb", "r2SCAN": 4.81, "PBEsol": 4.01, "RPBE": 3.74, "HSE06": 5.19}], "agreement": {"margin": 0.2, "all methods": {"on_each_member's_sign": {"agree": 24, "disagree": 0}, "on_each_pair's_order": {"agree": 255, "disagree": 12, "too_close_to_tell": 9}}, "PBEsol against r2SCAN": {"on_each_member's_sign": {"agree": 24, "disagree": 0}, "on_each_pair's_order": {"agree": 258, "disagree": 8, "too_close_to_tell": 10}, "mean_difference": -1.42, "mean_absolute_difference_as_percent_of_the_mean_size": 8.7, "mean_absolute_difference_in_changes_between_members_as_percent_of_their_mean_size": 10.7}, "RPBE against r2SCAN": {"on_each_member's_sign": {"agree": 24, "disagree": 0}, "on_each_pair's_order": {"agree": 267, "disagree": 1, "too_close_to_tell": 8}, "mean_difference": -2.58, "mean_absolute_difference_as_percent_of_the_mean_size": 14.0, "mean_absolute_difference_in_changes_between_members_as_percent_of_their_mean_size": 10.5}, "HSE06 against r2SCAN": {"on_each_member's_sign": {"agree": 24, "disagree": 0}, "on_each_pair's_order": {"agree": 268, "disagree": 0, "too_close_to_tell": 8}, "mean_difference": 1.03, "mean_absolute_difference_as_percent_of_the_mean_size": 6.6, "mean_absolute_difference_in_changes_between_members_as_percent_of_their_mean_size": 10.5}}}, {"quantity": "the strain at the peak, in per cent", "methods_and_checks": ["The ideal strength is the first peak of the true stress against the engineering strain, along a path that keeps the cell's periodicity and the symmetry that the load leaves. It is an upper bound for a crystal with no defects, and real ones usually fail far below it. Each functional followed its own path in VASP 6.6.1 (a patched build), but any value of HSE06's is an estimate from a single point. On the cases calculated so far, the main method missed its check against published measurements, most of them taken from abstracts or at second hand: a crystal's lowest limit in shear differed from the stress at an indenter's first pop-in by 38% (1.9 GPa) at the median of 22 crystals, and was the higher in 12, and the order was right in 83% of the pairs whose measurements differ by over 30%."], "members": [{"member": "zinc-blende BeSe", "r2SCAN": 29.8, "PBEsol": 31.5, "RPBE": 28.0}, {"member": "zinc-blende BeTe", "r2SCAN": 29.8, "PBEsol": 32.4, "RPBE": 29.0}, {"member": "zinc-blende BN", "r2SCAN": 24.5, "PBEsol": 26.2, "RPBE": 24.5}, {"member": "zinc-blende BP", "note": "HSE06's estimate is rough, since on its coarser k-mesh the same estimate of r²SCAN's own stress is 6% off.", "r2SCAN": 26.2, "PBEsol": 25.6, "RPBE": 25.6}, {"member": "zinc-blende BAs", "note": "HSE06's estimate is rough, since on its coarser k-mesh the same estimate of r²SCAN's own stress is 6% off.", "r2SCAN": 25.8, "PBEsol": 24.5, "RPBE": 24.5}, {"member": "zinc-blende AlN", "note": "In r²SCAN the path becomes unstable at about 18.6% strain and 23.7 GPa, which is 63% of its highest stress, by a long elastic wave that runs along about (-0.5, 0, 0.9) in x, y and z and moves the atoms along (0, -1, 0). Beyond that the crystal would leave this path. It may fail there, or turn into a less symmetric form that carries more, which wasn't followed.", "r2SCAN": 35.0, "PBEsol": 35.0, "RPBE": 35.0}, {"member": "zinc-blende AlP", "note": "In r²SCAN the path becomes unstable at about 27.8% strain and 14.3 GPa, which is 92% of its highest stress, by a long elastic wave that runs along about (-0.4, 0, 0.9) in x, y and z and moves the atoms along (0, 1, 0). Beyond that the crystal would leave this path. It may fail there, or turn into a less symmetric form that carries more, which wasn't followed.", "r2SCAN": 32.9, "PBEsol": 29.6, "RPBE": 31.5}, {"member": "zinc-blende AlAs", "note": "In r²SCAN the path becomes unstable at about 28.5% strain and 12.1 GPa, which is 97% of its highest stress, by a long elastic wave that runs along about (-0.4, 0, 0.9) in x, y and z and moves the atoms along (0, -1, 0). Beyond that the crystal would leave this path. It may fail there, or turn into a less symmetric form that carries more, which wasn't followed.", "r2SCAN": 31.5, "PBEsol": 28.0, "RPBE": 29.9}, {"member": "zinc-blende AlSb", "r2SCAN": 28.0, "PBEsol": 25.8, "RPBE": 28.0}, {"member": "zinc-blende SiC", "r2SCAN": 30.4, "PBEsol": 29.8, "RPBE": 29.5}, {"member": "zinc-blende CuI", "r2SCAN": 29.8, "PBEsol": 32.7, "RPBE": 23.4}, {"member": "zinc-blende ZnS", "note": "In r²SCAN the path becomes unstable at about 28.1% strain and 9.4 GPa, which is 89% of its highest stress, by a long elastic wave that runs along about (-0.4, 0, 0.9) in x, y and z and moves the atoms along (0, 1, 0). Beyond that the crystal would leave this path. It may fail there, or turn into a less symmetric form that carries more, which wasn't followed.", "r2SCAN": 35.0, "PBEsol": 35.0, "RPBE": 31.5}, {"member": "zinc-blende ZnSe", "note": "In r²SCAN the path becomes unstable at about 28.8% strain and 7.86 GPa, which is 93% of its highest stress, by a long elastic wave that runs along about (-0.4, 0, 0.9) in x, y and z and moves the atoms along (0, 1, 0). Beyond that the crystal would leave this path. It may fail there, or turn into a less symmetric form that carries more, which wasn't followed.", "r2SCAN": 33.8, "PBEsol": 35.0, "RPBE": 30.1}, {"member": "zinc-blende ZnTe", "r2SCAN": 31.5, "PBEsol": 35.0, "RPBE": 28.0}, {"member": "zinc-blende GaN", "note": "In r²SCAN the path becomes unstable at about 24.8% strain and 26.2 GPa, which is 80% of its highest stress, by a long elastic wave that runs along about (-0.4, 0, 0.9) in x, y and z and moves the atoms along (0, -1, 0). Beyond that the crystal would leave this path. It may fail there, or turn into a less symmetric form that carries more, which wasn't followed.", "r2SCAN": 35.0, "PBEsol": 35.0, "RPBE": 33.3}, {"member": "zinc-blende GaP", "r2SCAN": 30.2, "PBEsol": 28.0, "RPBE": 29.4}, {"member": "zinc-blende GaAs", "r2SCAN": 28.0, "PBEsol": 28.0, "RPBE": 28.0}, {"member": "zinc-blende GaSb", "r2SCAN": 26.8, "PBEsol": 24.5, "RPBE": 26.2}, {"member": "zinc-blende CdS", "note": "In r²SCAN the path becomes unstable at about 21.7% strain and 3.57 GPa, which is 64% of its highest stress, by a long elastic wave that runs along about (-0.5, 0, 0.9) in x, y and z and moves the atoms along (0, -1, 0). Beyond that the crystal would leave this path. It may fail there, or turn into a less symmetric form that carries more, which wasn't followed.", "r2SCAN": 38.5, "PBEsol": 38.5, "RPBE": 38.5}, {"member": "zinc-blende CdSe", "note": "In r²SCAN the path becomes unstable at about 23.1% strain and 3.37 GPa, which is 68% of its highest stress, by a long elastic wave that runs along about (-0.5, 0, 0.9) in x, y and z and moves the atoms along (0, -1, 0). Beyond that the crystal would leave this path. It may fail there, or turn into a less symmetric form that carries more, which wasn't followed.", "r2SCAN": 38.5, "PBEsol": 38.5, "RPBE": 35.0}, {"member": "zinc-blende CdTe", "note": "In r²SCAN the path becomes unstable at about 26.2% strain and 3.51 GPa, which is 79% of its highest stress, by a long elastic wave that runs along about (-0.4, 0, 0.9) in x, y and z and moves the atoms along (0, -1, 0). Beyond that the crystal would leave this path. It may fail there, or turn into a less symmetric form that carries more, which wasn't followed.", "r2SCAN": 38.5, "PBEsol": 38.5, "RPBE": 33.1}, {"member": "zinc-blende InP", "note": "In r²SCAN the path becomes unstable at about 28.8% strain and 8.66 GPa, which is 95% of its highest stress, by a long elastic wave that runs along about (-0.4, 0, 0.9) in x, y and z and moves the atoms along (0, 1, 0). Beyond that the crystal would leave this path. It may fail there, or turn into a less symmetric form that carries more, which wasn't followed.", "r2SCAN": 35.0, "PBEsol": 31.5, "RPBE": 31.5}, {"member": "zinc-blende InAs", "r2SCAN": 31.5, "PBEsol": 30.0, "RPBE": 31.5}, {"member": "zinc-blende InSb", "r2SCAN": 28.0, "PBEsol": 26.7, "RPBE": 28.0}], "agreement": {"margin": 2.0, "all methods": {"on_each_member's_sign": {"agree": 24, "disagree": 0}, "on_each_pair's_order": {"agree": 145, "disagree": 15, "too_close_to_tell": 116}}, "PBEsol against r2SCAN": {"on_each_member's_sign": {"agree": 24, "disagree": 0}, "on_each_pair's_order": {"agree": 178, "disagree": 3, "too_close_to_tell": 95}, "mean_difference": -0.362, "mean_absolute_difference_as_percent_of_the_mean_size": 4.8, "mean_absolute_difference_in_changes_between_members_as_percent_of_their_mean_size": 47.5}, "RPBE against r2SCAN": {"on_each_member's_sign": {"agree": 24, "disagree": 0}, "on_each_pair's_order": {"agree": 165, "disagree": 2, "too_close_to_tell": 109}, "mean_difference": -1.71, "mean_absolute_difference_as_percent_of_the_mean_size": 5.4, "mean_absolute_difference_in_changes_between_members_as_percent_of_their_mean_size": 42.2}}}]}